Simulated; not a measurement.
{"formula": "CsTiPo2", "space_group": "C2/c", "property": "magnetic ground state among collinear orders", "method": {"name": "r²SCAN+rVV10", "program": "dft", "known_error": "On insulators without a U in our tests, it told rightly whether a magnet has a net moment or is an antiferromagnet in 124 of 135, missed measured ordered moments by 0.4 μB on average, and gave an order to 9 of 22 that really have none."}, "notes": ["The moments are spins alone, and a site's is that within a sphere whose radius is about 0.4 of its atom's shortest bond.", "The values with spin–orbit coupling rest on a further run, with no atom moved and the spins started along c. All the others leave it out.", "Nearly all the compounds of Po from which the hull is built are copies of like elements' compounds, so a missing competing phase is likelier than usual.", "Without a U, the gap in r²SCAN+rVV10 of a compound with moments on an open d shell can be several times too narrow."], "caution": "Some of these results are doubtful; see the notes after them.", "values": {"magnetic_order": "antiferromagnetic", "kind_of_order_is_decided_in_this_method": true, "net_moment_μB_per_formula_unit": 0.0, "site_moments_μB": {"Ti": [0.97, -0.97], "Po": [0.06, -0.06]}, "with_spin_orbit": {"sizes_of_spin_moments_μB": {"Ti": 1.0}}, "without_it_on_the_same_k_points": {"sizes_of_spin_moments_μB": {"Ti": 0.97}}, "list_of_orders": [{"order": "the ground state's order (spins opposed in none of the Ti–Ti pairs at 3.29 Å, all at 7.56 Å and half at 7.98 Å)", "energy_meV_per_magnetic_atom": -1.1}, {"order": "spins opposed in none of the Ti–Ti pairs at 3.29 Å, none at 7.56 Å and all at 7.98 Å", "energy_meV_per_magnetic_atom": -0.7}, {"order": "parallel spins", "energy_meV_per_magnetic_atom": 0}, {"order": "spins opposed in half of the Ti–Ti pairs at 3.29 Å, half at 7.56 Å and none at 7.98 Å (0.6 μB on Ti)", "energy_meV_per_magnetic_atom": 197}, {"order": "spins opposed in all of the Ti–Ti pairs at 3.29 Å, all at 7.56 Å and all at 7.98 Å (0.4 μB on Ti)", "energy_meV_per_magnetic_atom": 260}]}, "structure": {"cell": {"a": 8.25, "b": 13.742, "c": 6.581, "beta": 113.69}, "sites": [["Cs", "4e", 0, 0.1422, 0.25], ["Ti", "4e", 0, 0.5014, 0.25], ["Po", "8f", 0.2062, 0.3858, 0.1062]], "relaxed_in": "r²SCAN+rVV10", "starting_structure": "a guess, made by putting other elements into another crystal's structure, with its cell estimated from like compounds, by learned potentials and a fit to DFT's volumes"}, "ground_state": {"method": "r²SCAN+rVV10", "program": "dft", "energy_above_hull_meV_per_atom": 0}, "notes_on_the_results": {"notes": ["By their coarse meshes of k-points, the list's energies can be several meV off.", "Spins are parallel out to 6.58 Å, and opposed in all of the Ti–Ti pairs at 7.56 Å and in half at 7.98 Å. The spins form alternating (110) layers, 6.6 Å apart.", "This is the lowest state found from 11 collinear starts. The list's distances and energies, per Ti, are from rougher runs with fewer k-points, on the structure relaxed from parallel spins. With the full k-points, and relaxed only where that promised a gain, this state lies 1.0 meV per Ti below parallel spins. Relaxing this order promised next to no gain, so its structure is the one to which the parallel start relaxed. The list leaves out further states, from +197 up. In the list, the state at +197 is a metal.", "The ground state's band edges weren't searched for again with spin–orbit coupling, so its gap with that may be too wide."]}}